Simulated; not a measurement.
{"reaction": "HN(CH3)2 + cyclo[OSiH2OSiH2OSiH2OSiH2] → CH3N(CH3)SiH2OSiH2OSiH2OSiH2OH", "site": "cyclo[OSiH2OSiH2OSiH2OSiH2] stands for a siloxane ring of four Si. The surface is silica.", "what": "Exchange, which opens the ring. It breaks H–N and Si–O, and makes H–O and Si–N.", "about": "In area-selective deposition, unwanted growth often starts at a few sites or flaws of the surface that should stay bare. This is one first reaction at such a site, of a precursor, a fragment of one, an inhibitor, a co-reactant or a by-product. The second reactant is a small molecule that stands for one site of a surface, and its other groups only cap the bonds that would go on into the solid. It's free in the gas, so it lacks the solid's stiffness, crowding and neighbouring sites, and a cap that bends round and binds can set a value or a trend. Each molecule is taken as a monomer, though some dimerise, as many of Al's do. The entropies and rates are those of two free molecules, so they don't give a chance of sticking to a surface. The reaction was listed by rule, so the same pair may react faster in another way, and its molecules may never have been made. A complex may be held by a cap, and needn't be the lowest. Formulas show which atoms were joined at the start, and no multiple bonds.", "method": {"program": "PySCF 2.15.1, in Gaussian basis sets with density fitting. Elements beyond Kr have scalar-relativistic core potentials, and lighter ones no relativity.", "search": "The learned potential OrbMol-v2 searched each molecule's shapes, conformers and spins. It sought the path from random guesses with the bonds half made, and by drawing the free molecules together, and followed each saddle down on both sides. Isomers of one complex are taken to interconvert freely.", "structures": "The lowest few forms of each molecule and the lowest path's saddles were relaxed in ωB97X-D3(BJ), in def2-TZVP with def2-SVP on C and H. So were that path's intermediates, and the reactants' complex and the deepest one where the potential binds them by over 34 kJ/mol, in one whole spin. That functional also gave the harmonic vibrations (by finite differences), the dipoles, the Mayer bond orders and the Hirshfeld charges, whose free atoms are spherical, spin-restricted Hartree–Fock ones.", "energies": "Single points on those structures in def2-TZVPD, with no counterpoise correction. ωB97M-V is the main method, and each molecule has the spin that is lowest in it. Open shells are unrestricted, and so is a singlet saddle, pair's complex or molecule with a partly filled d shell, where ωB97X-D3(BJ) finds that lower. Those states were tested for stability only in that functional, from which the others start. The d⁰ molecules of Cr, Ru and Os were tested too, unless a doubt says otherwise, but are taken as open shells only where all four functionals prefer that by 8 kJ/mol or more, since exact exchange favours it. Other singlet molecules are restricted and untested. r²SCAN has no exact exchange, and usually puts barriers too low. Spin–orbit coupling is left out, but for the levels of free O, OH and halogen atoms, which are from separate first-order PBE0 runs in our DFT code.", "thermal_terms": "Ideal gases at 1 bar, of rigid rotors with unscaled harmonic vibrations, each in one conformer. The entropy of modes under about 100 cm⁻¹ is damped by Grimme's formula. All the methods share these terms.", "rates": "Transition-state theory from the free reactants over each saddle, with Eckart's tunnelling. That is in series with their meeting, as hard spheres 5 Å across, and with the products' parting, by detailed balance with such a meeting (or for a single product, with its falling apart at kT/h). They're forward rates, in the limit of high pressure, with any complex in a steady state. An error of 10 kJ/mol changes one eightfold at 300 °C. The shared entropies' error can be tenfold too, and isn't in the spread."}, "known_errors": ["Against measurements on small molecules, ωB97M-V missed three of our five marks. Its reaction enthalpies are off by 7 kJ/mol on average (8%) in 27 cases with no transition metal, which passed, and by 20 (24%) in 14 with one, which missed. Its 16 rates of abstraction are off threefold on average, which passed. Its 12 other rates are off twentyfold, and their changes between like cases by 106%, which missed. The worst are its only two of transition metals: Ti(NMe2)4 with NH3 is ten million times too slow, for no known reason, and Fe(CO)4 with H2, which changes spin, 20,000 times too fast. Its 20 activation energies are off by 7 kJ/mol (42%), which missed. In that order CCSD(T), which lacks that Ti case, is off by 6%, 16%, elevenfold, eightfold and 21%. Four more cases have no calculated rate. Nearly all the rates are of silanes and germanes, and none is of Mo, W, Ru, Rh or Ir, nor of an exchange between centres, a silylation, an addition to an oxo or a transfer of O.", "In 47 random cases with a rate, most of them small, a separate search from other random starts gave one over ten times higher in 1 (2%), by 300,000 times, and over ten times lower in 2.", "DFT refines only the potential's lowest saddle for a stage, unless that fails. ", "No site's model was checked against a measurement on a surface. So a small difference between two sites may be chance."], "molecules": {"HN(CH3)2": {"spin": "singlet", "reacting_bonds": ["H–N 1.01 Å, order 0.98"], "dipole_D": 1.07, "symmetry_number": 1}, "cyclo[OSiH2OSiH2OSiH2OSiH2]": {"spin": "singlet", "reacting_bonds": ["Si–O 1.63 Å, order 1.12"], "charges_e": ["Si +0.50"], "dipole_D": 0.0, "symmetry_number": 4}, "CH3N(CH3)SiH2OSiH2OSiH2OSiH2OH": {"spin": "singlet", "reacting_bonds": ["H–O 0.98 Å, order 0.88", "Si–N 1.73 Å, order 1.03"], "charges_e": ["Si +0.45"], "dipole_D": 2.85, "symmetry_number": 1}}, "the_parted_bond_in_the_product": "H–N 1.86 Å, order 0.07", "reaction_enthalpy_at_298_K_kJ_mol": {"ωB97M-V": 29.1, "PW6B95-D3(BJ)": 34.7, "PBE0-D3(BJ)": 22.9, "r²SCAN-D4": 27.0, "range": "11.8 kJ/mol, 42% of their mean size", "signs": "agree"}, "of_which_zero_point_kJ_mol": 1.6, "reaction_entropy_at_298_K_J_mol_K": -154.0, "ωB97M-V_reaction_free_energy_at_1_bar_kJ_mol": {"100 °C": 87.2, "200 °C": 103.2, "300 °C": 119.1, "400 °C": 134.8}, "paths": [{"whole_spin": "singlet", "tries": 128, "path": "The lowest found. A lower one may exist.", "stages": [{"saddle_between": "the reactants' complex and the product, by descents on the potential, whose saddle is like this one", "imaginary_mode_cm-1": "144i", "enthalpy_over_the_free_reactants_at_298_K_kJ_mol": {"ωB97M-V": 80.9, "PW6B95-D3(BJ)": 83.9, "PBE0-D3(BJ)": 77.2, "r²SCAN-D4": 77.5, "range": "6.7 kJ/mol, 8% of their mean size", "signs": "agree"}, "of_which_zero_point_kJ_mol": 4.9, "entropy_at_298_K_J_mol_K": -192.1, "parting": ["H–N 1.08 Å, order 0.76", "Si–O 2.46 Å, order 0.20"], "forming": ["H–O 1.50 Å, order 0.22", "Si–N 1.85 Å, order 0.81"], "charge_on_the_first_reactants_atoms_e": 0.37, "structure_Å": "C 0.00 0.00 0.00; H 1.06 -0.21 0.17; H -0.46 0.32 0.94; H -0.10 0.80 -0.75; N -0.66 -1.23 -0.49; H -0.43 -2.09 0.13; C -2.12 -1.08 -0.66; H -2.57 -0.73 0.27; H -2.54 -2.06 -0.93; H -2.33 -0.36 -1.46; O 2.98 -2.28 0.58; Si 2.37 -2.76 2.03; H 1.33 -1.76 2.42; H 3.47 -2.73 3.02; O 1.76 -4.26 1.98; Si 0.51 -4.67 0.95; H -0.67 -5.00 1.82; H 0.93 -5.91 0.24; O 0.24 -3.43 -0.02; Si 0.15 -1.95 -1.98; H -0.11 -0.84 -2.94; H -0.58 -3.13 -2.44; O 1.76 -1.97 -1.82; Si 2.90 -2.80 -0.96; H 2.68 -4.26 -1.05; H 4.18 -2.43 -1.60"}], "lowest_complexes_found": [{"what": "the reactants' complex", "enthalpy_over_the_free_reactants_at_298_K_kJ_mol": {"ωB97M-V": -31.2, "PW6B95-D3(BJ)": -27.4, "PBE0-D3(BJ)": -31.7, "r²SCAN-D4": -31.3, "range": "4.3 kJ/mol, 14% of their mean size", "signs": "agree"}, "entropy_at_298_K_J_mol_K": -171.5, "parting": ["H–N 1.02 Å, order 0.96", "Si–O 1.66 Å, order 1.00"], "forming": ["H–O 2.59 Å, order 0.00", "Si–N 2.20 Å, order 0.39"], "charge_on_the_first_reactants_atoms_e": 0.26}]}], "rates": {"°C": [100, 200, 300, 400], "log10_rate_constant_cm3_per_molecule_and_s": {"ωB97M-V": [-27.7, -25.1, -23.3, -22.0], "PW6B95-D3(BJ)": [-28.1, -25.4, -23.6, -22.2], "PBE0-D3(BJ)": [-27.2, -24.6, -22.9, -21.7], "r²SCAN-D4": [-27.2, -24.7, -23.0, -21.7], "range": [0.9, 0.8, 0.7, 0.5]}, "ωB97M-V_log10_chance_per_collision": [-18.3, -15.7, -13.9, -12.7], "ωB97M-V_limited_at_300_°C_by": "a saddle", "ωB97M-V_tunnelling_factor_at_the_highest_saddle": [1.0, 1.0, 1.0, 1.0]}, "run_times": ["search over shapes, conformers and spins, with the learned potential OrbMol-v2, 2 runs (10 to 16 atoms): 25 to 26 s each on 4 vCPUs (AMD EPYC, Intel Xeon).", "ωB97X-D3(BJ) relaxations and vibrations, and single points in four functionals, in PySCF (10 atoms): 95 s on 4 vCPUs (AMD EPYC).", "ωB97X-D3(BJ) relaxations and vibrations, and single points in four functionals, in PySCF, 2 runs (16 to 26 atoms): 630 to 2,272 s each on 16 vCPUs (AMD EPYC).", "search over shapes, conformers and spins, with the learned potential OrbMol-v2 (26 atoms): 169 s on 16 vCPUs (AMD EPYC).", "search for a reaction's path, with the learned potential OrbMol-v2, 2 runs (26 atoms): 978 to 1,035 s each on 16 vCPUs (AMD EPYC).", "ωB97X-D3(BJ) saddle search and vibrations, and single points in four functionals, in PySCF (26 atoms): 3,028 s on 16 vCPUs (AMD EPYC).", "ωB97X-D3(BJ) relaxation of a complex, its vibrations, and single points in four functionals, in PySCF (26 atoms): 3,694 s on 16 vCPUs (AMD EPYC)."]}